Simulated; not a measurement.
{"material": "amorphous Si₂₀Te₆₇.₂Se₁₂.₈", "family": "chalcogenide glasses", "design": {"Ge": 0, "As": 0, "Sb": 0, "Si": 20, "Ga": 0, "chalcogens": {"Te": 84, "Se": 16}}, "nominal_atomic_percent": {"Si": 20, "Te": 67.2, "Se": 12.8}, "method": "One small cell of this glass, which a learned potential quenched from the melt. r²SCAN-D3 in the DFT code relaxed the atoms without spin, in a cell whose volume the potential had set, and HSE06 was run on the result. A gap lies between a cell's highest filled and lowest empty levels at Γ. The gap without tail states leaves about four orbitals per hundred atoms out of each band. The formation energy is from the elements' crystals, with no correction. The quench is many orders of magnitude faster than any real melt's, and the glass has no hydrogen or pores, so a deposited film may be denser or lighter. This composition may crystallise or unmix when it is really melted. In tests r²SCAN-D3 lowered the potential's resting cells by 20 to 75 meV/atom, so the potential's structures are approximate.", "check_against_measurements": "None of these values has been checked against measurements.", "atoms_in_the_cell": {"Se": 10, "Si": 16, "Te": 54}, "shows_crystalline_order": false, "formation_energy_ev_per_atom": -0.01, "r2scan_gap_ev": 0.388, "r2scan_gap_without_tail_states_ev": 1.118, "hse06_gap_ev": 0.609, "hse06_gap_without_tail_states_ev": 1.502, "relaxation": {"converged": true, "steps": 24, "energy_change_ev": -2.809, "largest_force_left_ev_per_angstrom": 0.042}, "structure_from_the_learned_potential": {"cubic_cell_side_angstrom": 14.272, "positions_angstrom": {"Se": [[9.553, 9.624, 5.757], [10.135, 2.011, 4.093], [0.566, 1.75, 6.967], [0.351, 7.404, 9.849], [3.094, 5.161, 13.882], [4.55, 1.191, 6.642], [13.095, 8.428, 13.189], [9.188, 7.505, 12.084], [7.873, 13.915, 5.449], [6.606, 2.971, 3.889]], "Si": [[8.571, 3.324, 5.048], [3.081, 0.156, 5.187], [7.542, 7.611, 10.555], [8.575, 0.595, 7.424], [7.601, 9.21, 4.722], [5.922, 12.162, 13.793], [1.405, 1.76, 4.834], [0.14, 13.747, 7.016], [0.63, 7.487, 12.117], [10.831, 7.917, 8.904], [11.872, 10.602, 2.095], [3.174, 7.39, 0.216], [0.959, 5.296, 13.011], [13.974, 9.548, 9.266], [6.073, 0.984, 4.927], [13.609, 7.44, 0.934]], "Te": [[2.876, 4.478, 8.345], [14.047, 9.595, 6.76], [2.568, 3.908, 4.204], [11.214, 11.162, 13.993], [3.817, 9.263, 4.346], [2.788, 2.657, 10.43], [3.189, 0.448, 13.409], [9.526, 13.637, 11.15], [2.595, 8.984, 12.602], [6.029, 9.625, 10.944], [13.539, 4.948, 0.598], [8.438, 8.266, 8.205], [13.894, 13.375, 9.472], [6.518, 5.317, 0.429], [6.82, 6.787, 4.786], [12.339, 7.124, 6.989], [10.479, 1.931, 10.613], [5.759, 10.603, 5.805], [3.755, 6.443, 10.139], [11.94, 4.508, 8.17], [11.602, 10.041, 10.004], [5.536, 7.998, 0.849], [4.402, 12.763, 11.871], [3.037, 7.298, 6.173], [2.056, 12.332, 6.187], [9.369, 5.721, 4.915], [13.706, 0.117, 13.654], [13.84, 1.628, 3.122], [9.996, 11.602, 3.487], [4.64, 13.942, 3.279], [13.921, 11.849, 2.89], [1.555, 7.993, 2.079], [12.326, 3.636, 4.37], [9.103, 5.46, 1.288], [0.441, 5.441, 5.013], [7.993, 3.047, 7.505], [9.974, 2.956, 0.404], [7.76, 10.679, 12.876], [11.115, 13.912, 0.229], [4.576, 10.927, 1.252], [8.024, 9.955, 2.323], [8.627, 3.229, 12.285], [5.48, 1.924, 13.917], [11.089, 0.501, 7.714], [4.391, 8.557, 8.342], [7.486, 13.542, 9.279], [6.36, 5.374, 10.504], [7.186, 14.166, 0.448], [0.332, 3.424, 11.418], [11.878, 8.114, 2.635], [12.292, 13.176, 5.724], [0.801, 12.223, 0.41], [1.253, 11.27, 10.27], [10.741, 5.865, 10.382]]}}, "structure_relaxed_by_dft": {"cubic_cell_side_angstrom": 14.272, "positions_angstrom": {"Se": [[9.611, 9.445, 6.177], [10.005, 2.188, 3.611], [0.273, 1.648, 7.21], [0.354, 7.492, 9.682], [2.943, 5.523, 13.981], [4.494, 1.18, 6.678], [12.97, 8.574, 12.936], [9.599, 6.983, 12.339], [7.571, 13.844, 5.094], [6.251, 2.961, 3.758]], "Si": [[8.314, 3.282, 4.682], [2.889, 0.156, 5.338], [7.78, 6.765, 11.076], [8.69, 0.474, 6.901], [7.768, 9.205, 5.043], [6.29, 12.101, 13.396], [1.218, 1.782, 5.124], [0.024, 13.638, 7.42], [0.577, 7.696, 11.954], [10.608, 7.502, 9.146], [11.752, 10.971, 1.904], [3.029, 7.784, 0.151], [0.869, 5.536, 12.949], [13.59, 9.449, 9.082], [5.778, 0.959, 4.793], [13.457, 7.744, 0.737]], "Te": [[3.274, 4.621, 8.332], [13.528, 9.191, 6.577], [2.642, 3.882, 5.166], [11.508, 11.574, 13.691], [4.037, 9.03, 4.746], [2.971, 2.846, 10.517], [3.698, 0.388, 13.405], [10.046, 13.877, 10.563], [2.496, 9.239, 12.452], [6.134, 8.69, 11.589], [13.347, 5.231, 0.427], [8.209, 7.194, 8.597], [14.133, 13.508, 9.939], [6.116, 5.35, 0.902], [6.545, 6.958, 4.686], [11.643, 7.035, 6.775], [10.371, 2.366, 10.448], [5.842, 10.559, 6.114], [3.874, 6.442, 10.417], [12.629, 4.725, 7.963], [11.234, 9.831, 9.906], [5.323, 8.458, 0.991], [5.149, 13.326, 11.488], [2.881, 7.374, 6.735], [1.968, 12.353, 6.417], [9.039, 5.709, 4.439], [0.119, 0.278, 13.911], [13.892, 1.814, 3.174], [9.882, 12.001, 3.187], [4.226, 13.972, 3.277], [13.744, 12.092, 2.998], [1.329, 8.555, 1.883], [12.772, 4.081, 4.306], [8.733, 5.492, 1.095], [0.762, 5.617, 4.08], [8.149, 2.933, 7.169], [9.296, 2.721, 1.069], [8.06, 10.525, 12.527], [11.56, 14.239, 14.079], [4.49, 11.138, 0.622], [8.015, 10.063, 2.652], [8.24, 2.651, 12.244], [5.862, 1.702, 0.235], [11.13, 0.906, 6.676], [4.599, 8.524, 8.715], [7.991, 13.306, 8.81], [6.382, 4.641, 11.363], [7.493, 13.738, 0.711], [0.503, 3.488, 11.503], [11.572, 8.439, 2.238], [12.207, 12.634, 6.365], [0.861, 12.096, 0.63], [1.06, 11.077, 9.865], [11.45, 5.549, 10.502]]}}, "run_times": ["a learned potential's quench at 0.5 K/ps in LAMMPS, 4 melts to a run, 4 runs (399 to 400 atoms): 5,920 to 6,060 s each on 4 vCPUs (AMD EPYC).", "a learned potential's quench of 6 small cells in LAMMPS (79 atoms): 179 s on 4 vCPUs (AMD EPYC).", "r²SCAN-D3 relaxation, 6 runs (79 to 82 atoms): 231 to 786 s each on 16 vCPUs (Intel Xeon).", "r²SCAN-D3 single point, 6 runs (79 to 82 atoms): 24 to 56 s each on 16 vCPUs (AMD EPYC, Intel Xeon).", "HSE06 single point, 6 runs (79 to 82 atoms): 275 to 549 s each on 16 vCPUs (Intel Xeon)."]}